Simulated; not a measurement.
{"property": "how strain changes a point defect's energies", "host": "wurtzite ZnO", "formula": "ZnO", "defect": "a vacancy of O paired with a vacancy of Zn", "symbol": "v_O–v_Zn", "method": "Plane-wave PAW DFT, in a supercell of 300 sites with one k-point at Γ, Gaussian smearing of 0.01 eV and no symmetry, at 0 K and without vibrations, dispersion or spin–orbit coupling. Each charge starts from its own lowest site, structure and spin, which a search of many sites, rebonded shapes and random moves had found in r²SCAN and HSE06, without strain and with an older build. HSE06 relaxed the atoms to 0.005 eV/Å without strain, and to 0.01 at each strain of the series. DD-r²SCAN, r²SCAN and HSEsol each moved the atoms again, without strain. Each method has its own lattice and elastic constants, and its cutoff's middle is 510 eV in HSE06, 570 eV in DD-r²SCAN, 570 eV in r²SCAN and 570 eV in HSEsol. DD-r²SCAN is a dielectric-dependent global hybrid on r²SCAN, whose 23.1% of exact exchange is the inverse of r²SCAN's optical permittivity. Each relaxed cell was searched for lower electronic states, with an open shell's net spin held. A strained one starts from the unstrained structure and magnetic order, so another form may come lower under strain. Dipoles come from the stress less the perfect supercell's, averaged over the defect's own symmetry. Charged formation energies have Kumagai and Oba's correction, with r²SCAN's static permittivity and its slope in the strain. Their dipoles take the band edge's own slope, in place of the program's estimated offset.", "known_error": "Against measurements, and as a share of their mean size, HSE06 missed the volumes of 12 dopants in Si, Ge, GaAs and diamond by 20% on average, the pressure shifts of 16 levels in Si, Ge, GaAs and InP by 19%, and the traceless dipoles of 6 defects in Si and diamond by 26%, with every clear sign right. Most of those levels' shifts are largely the band's own. No other host was checked, and so no oxide or nitride.", "definitions": "Strain and stress are positive in tension. The conventional cell's a lies along x and its b in the plane of x and y, and tensors are listed as xx, yy, zz, yz, xz and xy. The elastic dipole is minus the formation energy's slope in the strain, with the atoms' chemical potentials fixed. The relaxation volume is that energy's slope in the pressure, where 1 Å³ is 6.24 meV/GPa. It's the crystal's change of volume at a fixed number of sites. An atom's listed neighbours are only its nearest, and may leave out bonds that are over about a tenth longer. So these volumes and the series leave out the new site that a vacancy's atom may take elsewhere, which its formation volume and enthalpy would include. A charged defect's values depend on where its electrons go, and have the Fermi level tied to the valence band's top unless they name the conduction band. Where a strain splits either edge, dipoles and slopes take its mean, while the series takes the highest valence state and the lowest conduction one. Under biaxial strain the crystal is a film on the named plane with a free face, and under uniaxial stress a bar along the named direction with free sides, both by linear elasticity. Slopes are for the printed orientation under each equivalent plane or direction. The series takes at each sign the one that lowers the energy most, as if the defect could turn. Each charge is oriented and turned by itself, so the difference of two charges' printed slopes needn't be a level's. The values hold only for the printed form and its copies under the host's symmetry. Any form on an unlike site or along an unlike bond (basal instead of along c, or the reverse) wasn't strained, though it can lie close in energy and have slopes of the other sign.", "notes": ["r²SCAN has no value for the charge +2, since a carrier spread over the supercell.", "r²SCAN has no value for the charge +1, since its spin was shared out differently."], "host_crystal": {"space_group": "P6_3mc", "a_b_c_Å": {"HSE06": [3.249, 3.249, 5.221], "DD-r²SCAN": [3.226, 3.226, 5.176], "r²SCAN": [3.236, 3.236, 5.211], "HSEsol": [3.215, 3.215, 5.167]}, "volume_per_atom_Å3": {"HSE06": 11.94, "DD-r²SCAN": 11.66, "r²SCAN": 11.81, "HSEsol": 11.57}, "bulk_modulus_GPa": {"HSE06": 145, "DD-r²SCAN": 158, "r²SCAN": 150, "HSEsol": 158}, "elastic_constants_in_HSE06_GPa": {"C11": 213, "C12": 121, "C13": 105, "C33": 219, "C44": 43, "C66": 46}, "band_gap_eV": {"HSE06": 2.52, "DD-r²SCAN": 3.41, "r²SCAN": 1.26, "HSEsol": 2.48}, "gap_under_pressure_meV_per_GPa": {"HSE06": 16.1, "DD-r²SCAN": 15.4, "r²SCAN": 10.3, "HSEsol": 14.6}, "dipole_to_add_per_unit_charge_for_the_conduction_band_in_HSE06_eV": [1.6, 1.6, 3.6, 0.0, 0.0, 0.0]}, "states": [{"charge": 2, "net_spin_μB": 2, "structure_in_HSE06": {"point_group_within_0.04_Å": "m", "in_words": "A site of Zn, which in the perfect crystal has 4 neighbours at a mean 1.98 Å, is empty, with 1 O at 2.03 Å and 2 O at 2.24 Å from its middle. A site of O, which in the perfect crystal has 4 neighbours at a mean 1.98 Å, is empty, with 3 Zn at 2.44 to 2.55 Å from its middle. The host's other largest moves are Zn by 0.56 Å, Zn by 0.46 Å and Zn by 0.46 Å. The largest moments, in μB, are 0.82 on O and 0.82 on O.", "nearest_atoms_Å": ["O -0.81 0.47 2.34", "O -0.81 2.60 -0.40", "O -2.65 -0.60 -0.40", "Zn 2.81 0.69 0.49", "Zn 0.81 -2.78 0.49", "Zn 0.82 -0.47 -2.86"]}, "elastic_dipole_eV": {"HSE06": [15.9, 15.6, 11.7, 0.1, -0.1, -0.2], "DD-r²SCAN": [16.9, 16.5, 12.3, 0.1, -0.2, -0.4], "HSEsol": [15.6, 15.2, 11.0, 0.2, -0.3, -0.3]}, "relaxation_volume_Å3": {"HSE06": 15.8, "DD-r²SCAN": 15.4, "HSEsol": 14.1}, "relaxation_volume_with_the_Fermi_level_at_the_conduction_band_Å3": {"HSE06": 21.0, "DD-r²SCAN": 20.3, "HSEsol": 18.8}, "slopes_of_the_formation_energy": {"meV_per_%_of_biaxial_strain": {"(0 0 1)": {"HSE06": -203, "DD-r²SCAN": -208, "HSEsol": -197}}, "meV_per_%_of_strain_under_uniaxial_stress": {"[1 0 0], [0 1 0]": {"HSE06": -59, "DD-r²SCAN": -60, "HSEsol": -57}, "[1 1 0]": {"HSE06": -53, "DD-r²SCAN": -51, "HSEsol": -49}}}}, {"charge": 1, "net_spin_μB": 1, "structure_in_HSE06": {"point_group_within_0.04_Å": "1", "in_words": "A site of Zn, which in the perfect crystal has 4 neighbours at a mean 1.98 Å, is empty, with 3 O at 2.08 to 2.26 Å from its middle. A site of O, which in the perfect crystal has 4 neighbours at a mean 1.98 Å, is empty, with 3 Zn at 2.43 to 2.53 Å from its middle. The host's other largest moves are Zn by 0.54 Å, Zn by 0.46 Å and Zn by 0.45 Å. The largest moments, in μB, are 0.82 on O.", "nearest_atoms_Å": ["O -2.52 -0.52 -0.37", "O -0.78 0.48 2.44", "O -0.81 2.61 -0.41", "Zn 0.79 -2.77 0.47", "Zn 2.81 0.68 0.49", "Zn 0.79 -0.47 -2.84"]}, "elastic_dipole_eV": {"HSE06": [10.9, 11.0, 9.1, 0.2, 0.3, -0.6], "DD-r²SCAN": [11.3, 11.4, 9.2, 0.3, 0.1, -0.8], "HSEsol": [10.8, 10.7, 8.8, 0.3, 0.2, -0.8]}, "relaxation_volume_Å3": {"HSE06": 11.4, "DD-r²SCAN": 10.8, "HSEsol": 10.2}, "relaxation_volume_with_the_Fermi_level_at_the_conduction_band_Å3": {"HSE06": 14.0, "DD-r²SCAN": 13.2, "HSEsol": 12.6}, "slopes_of_the_formation_energy": {"meV_per_%_of_biaxial_strain": {"(0 0 1)": {"HSE06": -132, "DD-r²SCAN": -133, "HSEsol": -127}}, "meV_per_%_of_strain_under_uniaxial_stress": {"[1 0 0]": {"HSE06": -36, "DD-r²SCAN": -36, "HSEsol": -35}, "[1 1 0]": {"HSE06": -30, "DD-r²SCAN": -26, "HSEsol": -24}, "[0 1 0]": {"HSE06": -45, "DD-r²SCAN": -47, "HSEsol": -45}}}}, {"charge": 0, "net_spin_μB": 0, "structure_in_HSE06": {"point_group_within_0.1_Å": "m", "in_words": "A site of Zn, which in the perfect crystal has 4 neighbours at a mean 1.98 Å, is empty, with 3 O at 2.15 to 2.24 Å from its middle. A site of O, which in the perfect crystal has 4 neighbours at a mean 1.98 Å, is empty, with 3 Zn at 2.42 to 2.51 Å from its middle. The host's other largest moves are Zn by 0.52 Å, Zn by 0.45 Å and Zn by 0.45 Å.", "nearest_atoms_Å": ["O -0.79 2.50 -0.38", "O -2.56 -0.56 -0.38", "O -0.79 0.46 2.55", "Zn 2.79 0.70 0.47", "Zn 0.79 -2.76 0.47", "Zn 0.77 -0.45 -2.82"]}, "elastic_dipole_eV": {"HSE06": [8.2, 8.3, 7.1, -0.1, 0.1, 0.0], "DD-r²SCAN": [8.4, 8.3, 6.8, 0.0, 0.0, -0.1], "r²SCAN": [7.2, 7.1, 6.0, 0.0, 0.0, -0.1], "HSEsol": [8.4, 8.3, 7.0, 0.0, 0.0, -0.1]}, "relaxation_volume_Å3": {"HSE06": 8.7, "DD-r²SCAN": 7.9, "r²SCAN": 7.2, "HSEsol": 8.0}, "slopes_of_the_formation_energy": {"meV_per_%_of_biaxial_strain": {"(0 0 1)": {"HSE06": -97, "DD-r²SCAN": -97, "r²SCAN": -82, "HSEsol": -97}}, "meV_per_%_of_strain_under_uniaxial_stress": {"[1 0 0], [1 1 0], [0 1 0]": {"HSE06": -27, "DD-r²SCAN": -26, "r²SCAN": -22, "HSEsol": -27}}}}], "levels": [{"transition": "(+2/+1)", "notes": ["In HSEsol it lies outside the gap."], "above_the_valence_band_eV": {"HSE06": 0.08, "DD-r²SCAN": 0.53, "HSEsol": -0.05}, "growth_of_its_distance_from_the_valence_band_meV_per_GPa": {"HSE06": -28, "DD-r²SCAN": -29, "HSEsol": -24}, "growth_of_its_distance_from_the_conduction_band_meV_per_GPa": {"HSE06": 44, "DD-r²SCAN": 44, "HSEsol": 39}}, {"transition": "(+1/0)", "above_the_valence_band_eV": {"HSE06": 0.49, "DD-r²SCAN": 0.96, "HSEsol": 0.38}, "growth_of_its_distance_from_the_valence_band_meV_per_GPa": {"HSE06": -17, "DD-r²SCAN": -18, "HSEsol": -14}, "growth_of_its_distance_from_the_conduction_band_meV_per_GPa": {"HSE06": 33, "DD-r²SCAN": 34, "HSEsol": 29}}], "agreement_of_the_methods": "Each of the defect's volumes and slopes has 3 to 4 methods. Of the 18 that aren't close to zero, they agree on every sign, and their range is a median 11% of the largest size. They agree on the order of the charges' volumes.", "series_in_HSE06": {"hydrostatic_pressure": {"volume_change_%": [-1.5, 0.0, 1.5], "pressure_GPa": [2.25, 0.0, -2.1], "band_gap_eV": [2.559, 2.524, 2.489], "charge_+2": {"change_in_formation_energy_meV": [201, 0, -221], "the_same_at_the_conduction_band_meV": [271, 0, -291], "mean_distance_from_an_empty_site_of_Zn_to_its_neighbours_Å": [2.119, 2.172, 2.223], "mean_distance_from_an_empty_site_of_O_to_its_neighbours_Å": [2.442, 2.477, 2.51]}, "charge_+1": {"change_in_formation_energy_meV": [143, 0, -164], "the_same_at_the_conduction_band_meV": [178, 0, -199], "mean_distance_from_an_empty_site_of_Zn_to_its_neighbours_Å": [2.105, 2.158, 2.21], "mean_distance_from_an_empty_site_of_O_to_its_neighbours_Å": [2.428, 2.464, 2.498]}, "charge_0": {"change_in_formation_energy_meV": [107, 0, -127], "mean_distance_from_an_empty_site_of_Zn_to_its_neighbours_Å": [2.127, 2.179, 2.229], "mean_distance_from_an_empty_site_of_O_to_its_neighbours_Å": [2.416, 2.452, 2.486]}, "(+2/+1)_above_the_valence_band_eV": [0.018, 0.076, 0.133], "(+1/0)_above_the_valence_band_eV": [0.452, 0.487, 0.524]}, "biaxial_strain_on_(0 0 1)": {"strain_%": [-2.0, -1.0, 0.0, 1.0, 2.0], "stress_GPa": [-4.88, -2.39, 0.0, 2.27, 4.43], "volume_change_per_unit_strain": 1.04, "band_gap_eV": [2.508, 2.519, 2.524, 2.523, 2.516], "rise_of_the_valence_top_beyond_its_mean_slope_meV": [2, 1, 0, 1, 3], "charge_+2": {"change_in_formation_energy_meV": [346, 189, 0, -218, -460], "the_same_at_the_conduction_band_meV": [314, 179, 0, -220, -477], "mean_distance_from_an_empty_site_of_Zn_to_its_neighbours_Å": [2.105, 2.138, 2.172, 2.208, 2.243], "mean_distance_from_an_empty_site_of_O_to_its_neighbours_Å": [2.431, 2.454, 2.477, 2.501, 2.523]}, "charge_+1": {"change_in_formation_energy_meV": [193, 115, 0, -148, -325], "the_same_at_the_conduction_band_meV": [177, 110, 0, -149, -333], "mean_distance_from_an_empty_site_of_Zn_to_its_neighbours_Å": [2.08, 2.119, 2.158, 2.198, 2.238], "mean_distance_from_an_empty_site_of_O_to_its_neighbours_Å": [2.416, 2.44, 2.464, 2.488, 2.511]}, "charge_0": {"change_in_formation_energy_meV": [126, 80, 0, -114, -258], "mean_distance_from_an_empty_site_of_Zn_to_its_neighbours_Å": [2.1, 2.139, 2.179, 2.221, 2.267], "mean_distance_from_an_empty_site_of_O_to_its_neighbours_Å": [2.403, 2.427, 2.452, 2.477, 2.503]}, "(+2/+1)_above_the_valence_band_eV": [-0.078, 0.001, 0.076, 0.145, 0.211], "notes": ["At -2%, (+2/+1) lies in the valence band, so the charge +2 isn't stable in the gap there, though the supercell holds it."], "(+1/0)_above_the_valence_band_eV": [0.42, 0.453, 0.487, 0.522, 0.554]}, "uniaxial_stress_along_[1 0 0]_unless_another_is_named": {"strain_%": [-1.0, 0.0, 1.0], "stress_GPa": [-1.33, 0.0, 1.3], "volume_change_per_unit_strain": 0.29, "band_gap_eV": [2.506, 2.524, 2.507], "rise_of_the_valence_top_beyond_its_mean_slope_meV": [17, 0, 16], "charge_+2": {"direction": ["[1 1 0]", null, "[1 0 0]"], "change_in_formation_energy_meV": [82, 0, -30], "the_same_at_the_conduction_band_meV": [46, 0, -65], "mean_distance_from_an_empty_site_of_Zn_to_its_neighbours_Å": [2.159, 2.172, 2.181], "mean_distance_from_an_empty_site_of_O_to_its_neighbours_Å": [2.467, 2.477, 2.482]}, "charge_+1": {"direction": ["[1 1 0]", null, "[0 1 0]"], "change_in_formation_energy_meV": [40, 0, -33], "the_same_at_the_conduction_band_meV": [22, 0, -50], "mean_distance_from_an_empty_site_of_Zn_to_its_neighbours_Å": [2.144, 2.158, 2.17], "mean_distance_from_an_empty_site_of_O_to_its_neighbours_Å": [2.454, 2.464, 2.469]}, "charge_0": {"direction": ["[1 0 0]", null, "[1 1 0]"], "change_in_formation_energy_meV": [23, 0, -33], "mean_distance_from_an_empty_site_of_Zn_to_its_neighbours_Å": [2.167, 2.179, 2.192], "mean_distance_from_an_empty_site_of_O_to_its_neighbours_Å": [2.446, 2.452, 2.463]}, "(+2/+1)_above_the_valence_band_eV": [0.034, 0.076, 0.073], "(+1/0)_above_the_valence_band_eV": [0.47, 0.487, 0.487]}}, "run_times": ["HSE06 relaxation and search for lower states of the perfect supercell, in the DFT code (300 atoms): 42 s on one H200.", "HSE06 relaxation and search for lower states, in the DFT code, 3 runs (298 atoms): 45 to 65 s each on one H200.", "HSE06 relaxations and searches for lower states under strain of the perfect supercell, in the DFT code, 5 runs (300 atoms): 83 to 149 s each on one H200.", "HSE06 relaxations and searches for lower states under strain, in the DFT code (298 atoms): 415 s on one H100.", "HSE06 relaxations and searches for lower states under strain, in the DFT code, 2 runs (298 atoms): 309 to 368 s each on one H200.", "DD-r²SCAN relaxation and search for lower states of the perfect supercell, in the DFT code (300 atoms): 66 s on one H200.", "DD-r²SCAN relaxation and search for lower states, in the DFT code, 2 runs (298 atoms): 74 to 102 s each on one H100.", "DD-r²SCAN relaxation and search for lower states, in the DFT code (298 atoms): 102 s on one H200.", "r²SCAN relaxation and search for lower states of the perfect supercell, in the DFT code (300 atoms): 86 s on 32 vCPUs (AMD EPYC).", "r²SCAN relaxation and search for lower states, in the DFT code, 3 runs (298 atoms): 72 to 373 s each on 32 vCPUs (AMD EPYC).", "HSEsol relaxation and search for lower states of the perfect supercell, in the DFT code (300 atoms): 69 s on one H100.", "HSEsol relaxation and search for lower states, in the DFT code, 3 runs (298 atoms): 65 to 107 s each on one H200."]}